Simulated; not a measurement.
{"property": "nucleation of a metal on a surface: a small cluster, flat against heaped", "metal": "Ag", "atoms": 3, "substrate": "bare α-Al₂O₃(0001)", "series": ["Ag clusters on bare α-Al₂O₃(0001), by the number of atoms", "Clusters of 3 atoms on bare α-Al₂O₃(0001), by the metal", "Clusters of 3 Ag atoms, by the substrate"], "slab": "The slab was cut from the bulk crystal, with 4 Al–O₃–Al layers, of which the lowest is held. Its back is bare and relaxed. Its cell has 140 atoms.", "method": "Plane-wave PAW DFT, with a dipole correction, a 2×2 k-mesh and 0.03 eV of Gaussian smearing, from which the energies are extrapolated to none. r²SCAN+rVV10 (cutoff 570 eV) chose the structures. PBEsol (510 eV) and rev-vdW-DF2 (510 eV) relaxed those again wherever they give a value, with no wider search. All are on r²SCAN+rVV10's lattice. In the DFT code each final energy had a search for lower electronic states with collinear spins, which doesn't try every magnetic order. There is no spin–orbit, zero-point or thermal term, and no vibrations were calculated. The free atom is in each method's lowest state, which needn't be the real atom's.", "search": "The learned potentials PET-MAD-S v1.6.0 and PET-OMat-S v1.0.0 (with D3) and a third one relaxed 370 random, grown and altered starts, and any that split or came within 4.3 Å of its periodic image was dropped. r²SCAN+rVV10 at 450 eV on a 1×1 k-mesh shifted off Γ began to relax 16 of their low structures, and went on with 8, of which 3 had the full settings. A potential also chose some of the relaxations' steps, but every structure here ends on DFT's own forces (at most 0.06 eV/Å, or 0.08 in the other relaxed methods).", "definitions": "A cluster is heaped if an atom sits on top of others, or stands over 1.2 Å above one and clearly further from the slab, so an upright one counts. Any other is called flat, and can be tilted, puckered or even three-dimensional. Either may be a saddle. One under which a bond of the slab has parted counts apart, as reacted. Reactions, alloying and defects weren't searched for. But for their difference, the energies are of the lower of flat and heaped, and a positive binding is a gain.", "known_errors": "This method missed our own marks against measurements. In r²SCAN+rVV10, dimers' binding on metals had a median error of 47% (0.09 eV; always guessing the measured median gives 34%), too strong in 6 of 14, with the right sign in 10 of 11 changes over 0.1 eV. Lone atoms' binding, nearly all on metals, had a median error of 26% (0.53 eV; always guessing the measured median gives 15%), too strong in 21 of 26, with the right sign in 48 of 62 changes over 0.1 eV. Whether the flat cluster of six is the lower gave the observed wetting in 50 of 59 pairs, and wrongly said 'wets' in 9 and 'does not wet' in 0, while guessing that metals alone are wetted gets 50. No nitride, silica or passivated face was among these. A search of twice the effort from another seed, on 25 random pairs of this sort, ended over 0.1 eV lower for 8 of 129 structures and as much higher for 1 (by at most 1.2 eV, or 11% of that one's binding against free atoms). It found 6 forms that the first hadn't, and missed 3. With a denser mesh (and a metal one layer thicker) or a wider sheet, the binding per atom of 12 clusters of four against free atoms moved by at most 0.09 eV (2%). Heaped less flat moved by at most 0.11 eV (10% of its mean size), but for one case whose new search missed the lowest heap, by 2.0 eV.", "note": "Its flat form's atoms differ in height by 1.2 Å, so that form isn't a level layer.", "energies_eV": {"heaped less flat, for the whole cluster (positive if flat is lower)": {"r²SCAN+rVV10": 0.2, "PBEsol": 0.13, "rev-vdW-DF2": 0.16}, "binding per atom, against lone adatoms": {"r²SCAN+rVV10": 0.91, "PBEsol": 1.04, "rev-vdW-DF2": 0.92}, "binding of the last atom, against a lone adatom": {"r²SCAN+rVV10": 0.87, "PBEsol": 0.94, "rev-vdW-DF2": 0.82}, "energy per atom over the bulk metal": {"r²SCAN+rVV10": 1.37, "PBEsol": 1.38, "rev-vdW-DF2": 1.19}, "binding per atom, against free atoms": {"r²SCAN+rVV10": 1.8, "PBEsol": 1.71, "rev-vdW-DF2": 1.57}}, "agreement_on_the_sign": {"heaped less flat, for the whole cluster (positive if flat is lower)": "all 3 methods agree", "binding per atom, against lone adatoms": "all 3 methods agree"}, "structures_in_r²SCAN+rVV10": {"surface_cell_ang": [[12.58, 0.0], [-6.29, 10.89]], "flat": {"shape": "planar", "raised_atoms": 0, "distances_between_neighbours_ang": [2.65, 2.66, 2.8], "each_atom's_nearest_in_the_slab_ang": ["Al 2.73, O 3.08", "Al 2.70", "O 2.29, O 2.44, O 2.58"], "heights_over_the_clean_slab's_highest_atom_but_H_ang": [2.74, 2.92, 1.72], "largest_move_of_a_slab_atom_but_H_ang": 0.59, "bader_charge_e": 0.03, "atoms'_Hirshfeld_moments_muB": [0.3, 0.2, 0.1], "moment_of_the_cell_muB": 1.0, "highest_filled_and_lowest_empty_level_on_the_mesh_from_the_vacuum_eV": [-4.6, -3.73], "binding_within_the_cluster_lifted_off_and_frozen_eV": 2.87, "binding_of_that_frozen_cluster_to_the_slab_eV": 2.53, "distance_to_its_periodic_image_ang": 9.9, "atoms_from_its_middle_ang": ["Ag -0.48 -1.48 0.28", "Ag 1.41 0.57 0.46", "Ag -0.94 0.91 -0.74"], "nearest_slab_atoms_ang": ["O -1.07 2.21 -2.62", "O -1.97 -0.22 -2.64", "O 0.61 0.23 -2.69", "Al 1.88 1.24 -2.11", "Al -1.70 -1.86 -2.14", "O -0.16 -2.41 -2.64", "Al -0.78 0.72 -3.83"]}, "heaped": {"shape": "planar", "raised_atoms": 1, "distances_between_neighbours_ang": [2.61, 2.68, 2.71], "each_atom's_nearest_in_the_slab_ang": ["Al 2.61", "O 2.32, O 2.48, O 2.59", "O 4.64"], "heights_over_the_clean_slab's_highest_atom_but_H_ang": [3.0, 1.78, 4.31], "largest_move_of_a_slab_atom_but_H_ang": 0.55, "bader_charge_e": 0.02, "atoms'_Hirshfeld_moments_muB": [0.3, 0.1, 0.3], "moment_of_the_cell_muB": 1.0, "highest_filled_and_lowest_empty_level_on_the_mesh_from_the_vacuum_eV": [-4.28, -3.32], "binding_within_the_cluster_lifted_off_and_frozen_eV": 2.86, "binding_of_that_frozen_cluster_to_the_slab_eV": 2.34, "distance_to_its_periodic_image_ang": 10.3, "atoms_from_its_middle_ang": ["Ag 1.54 0.31 -0.03", "Ag -0.84 0.15 -1.25", "Ag -0.69 -0.46 1.28"], "nearest_slab_atoms_ang": ["O -1.01 1.39 -3.20", "O -1.91 -1.01 -3.16", "O 0.67 -0.58 -3.22", "Al 1.96 0.44 -2.61", "Al -0.71 -0.07 -4.38"]}}, "lone_adatom": {"binding_against_the_free_atom_eV": {"r²SCAN+rVV10": 0.89, "PBEsol": 0.67, "rev-vdW-DF2": 0.65}, "in_r²SCAN+rVV10": {"each_atom's_nearest_in_the_slab_ang": ["O 2.46, O 2.50, Al 2.63"], "heights_over_the_clean_slab's_highest_atom_but_H_ang": [1.96], "largest_move_of_a_slab_atom_but_H_ang": 0.31, "bader_charge_e": 0.03, "atoms'_Hirshfeld_moments_muB": [0.6], "moment_of_the_cell_muB": 1.0, "highest_filled_and_lowest_empty_level_on_the_mesh_from_the_vacuum_eV": [-4.59, -3.28]}}, "free_atom's_unpaired_electrons": {"r²SCAN+rVV10": 1.0, "PBEsol": 1.0, "rev-vdW-DF2": 1.0, "HSE06+D3(BJ)": 1.0}, "bulk_metal_cohesive_energy_eV": {"r²SCAN+rVV10": 3.17, "PBEsol": 3.09, "rev-vdW-DF2": 2.77}, "clean_slab_in_r²SCAN+rVV10": {"band_edges_from_the_vacuum_on_a_3x3_mesh_through_Gamma_eV": [-6.64, -1.28]}, "other_runs": "Those of the lone adatom, the clean slab and the other references are in this pair's record of two atoms, and each smaller cluster's in its own.", "run_times": ["relaxations with a learned potential, and not DFT, 4 runs (143 atoms): 1 to 17 s each on one shared H100.", "search for a cluster's structures on the learned potential PET-MAD-S v1.6.0 (143 atoms): 472 s on 8 vCPUs (Intel Xeon).", "search for a cluster's structures on the learned potential PET-OMat-S v1.0.0 (143 atoms): 700 s on 8 vCPUs (Intel Xeon).", "r²SCAN+rVV10 points of a first look at a cluster, in the DFT code, 5 runs (143 atoms): 75 to 102 s each on 8 vCPUs (AMD EPYC).", "r²SCAN+rVV10 points of a first look at a cluster (first steps chosen on PET-OMat-S v1.0.0, corrected to them), in the DFT code, 6 runs (143 atoms): 80 to 98 s each on 8 vCPUs (AMD EPYC).", "r²SCAN+rVV10 points of a first look at a cluster (first steps chosen on PET-MAD-S v1.6.0, corrected to them), in the DFT code, 5 runs (143 atoms): 91 to 158 s each on 8 vCPUs (AMD EPYC).", "r²SCAN+rVV10 points that relax a cluster, in the DFT code, 5 runs (143 atoms): 38 to 107 s each on 8 vCPUs (AMD EPYC).", "r²SCAN+rVV10 points that relax a cluster (first steps chosen on PET-OMat-S v1.0.0, corrected to them), in the DFT code, 3 runs (143 atoms): 124 to 242 s each on 8 vCPUs (AMD EPYC).", "r²SCAN+rVV10 points that relax a cluster, with the search for lower states, in the DFT code, 3 runs (143 atoms): 318 to 429 s each on 16 vCPUs (AMD EPYC).", "PBEsol points that relax a cluster, with the search for lower states, in the DFT code, 2 runs (143 atoms): 205 to 380 s each on 16 vCPUs (AMD EPYC).", "rev-vdW-DF2 points that relax a cluster, with the search for lower states, in the DFT code, 2 runs (143 atoms): 269 to 446 s each on 16 vCPUs (AMD EPYC, Intel Xeon).", "r²SCAN+rVV10 single points of a cluster lifted off its slab, with the search for lower states, in the DFT code, 2 runs (3 atoms): 53 to 67 s each on 8 vCPUs (AMD EPYC)."]}